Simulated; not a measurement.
{"formula": "Sc8CoGa3", "space_group": "P6_3mc", "property": "orbital make-up of the electronic states", "method": {"name": "r²SCAN, with Löwdin's projections of the states", "program": "our DFT code", "known_error": "In our tests on 61 crystals, our DFT code and VASP agreed within 0.05 eV on a centre and 1 point on a share nine times in ten, but another choice of orbitals often changes a share by 10 to 60% of itself, and typically moves a centre by 0.1 eV, or by 0.3 for an early metal's d and 0.7 for a metal's p."}, "notes": ["Our DFT code projects the states on free atoms' orbitals, made orthogonal by Löwdin's method, and our own script averages over energy, so counts and shares are approximate.", "A shell's centre is the mean energy of the middle 80% of its filled states, over all its element's atoms, and its marks are the means around their 10% and 90% points. Its count includes its share of the bonds, so a formally empty shell has one too.", "Energies are from the Fermi level, and states are counted down to −12 eV, or −17 for Sc 3d, Ga 4s and Ga 4p. A shell may have gaps between its marks, so its centre is a mean and needn't be a level. Weight in a distant band can pull a mark far out, and the centre too.", "Densities of states are of both spins, and are converged to about 5%, except beside narrow peaks and in dips. Those at the Fermi level are averaged over about 0.1 eV, so beside a steep edge they take in its tail.", "The rest of the states lies in shells that aren't named, such as most elements' outer s, or in no orbital, as between the atoms. Most metals' empty p shells aren't projected on, so their neighbours' counts and shares take in part of that weight.", "The d shell of Sc is wide enough to take in part of the neighbours' states, so its weight in the filled states and at the Fermi level can be too high."], "caution": "The crystal's structure or ground state is in some doubt; see the notes after the results.", "values": {"filled_shells": {"Sc 3d": {"electrons_per_atom": 1.8, "centre_eV": -1.39, "lower_mark_eV": -3.8, "upper_mark_eV": -0.3}, "Co 3d": {"electrons_per_atom": 7.9, "centre_eV": -1.69, "lower_mark_eV": -2.1, "upper_mark_eV": -1.1}, "Ga 4s": {"electrons_per_atom": 1.3, "centre_eV": -6.47, "lower_mark_eV": -7.3, "upper_mark_eV": -4.2}, "Ga 4p": {"electrons_per_atom": 2.9, "centre_eV": -1.9, "lower_mark_eV": -3.5, "upper_mark_eV": -0.7}}, "states_at_the_fermi_level_per_eV_per_atom": 0.13, "mean_states_per_eV_per_atom_in_ranges_from_the_fermi_level": {"−1.5 to 0 eV": 0.85, "−0.3 to 0 eV": 0.61, "0 to 0.3 eV": 0.24, "0 to 1.5 eV": 0.99}, "shares_at_the_fermi_level_percent": {"Sc 3d": 73, "Ga 4p": 8, "Co 3d": 4, "Ga 4s": 1, "the rest": 14}, "states_at_the_fermi_level_per_eV_per_atom_of_its_element": {"Sc 3d": 0.15, "Co 3d": 0.063, "Ga 4s": 0.003, "Ga 4p": 0.043}}, "structure": {"cell": {"a": 9.343, "c": 6.354}, "sites": [["Sc", "2a", 0, 0, 0], ["Sc", "2b", "1/3", "2/3", 0.1066], ["Sc", "6c", 0.1742, 0.8258, 0.7757], ["Sc", "6c", 0.4674, 0.5326, 0.4841], ["Co", "2b", "1/3", "2/3", 0.7155], ["Ga", "6c", 0.1638, 0.8362, 0.2382]], "relaxed_in": "r²SCAN", "starting_structure": "a guess, made by putting other elements into another crystal's structure, and relaxing or resizing it with learned potentials"}, "ground_state": {"method": "r²SCAN", "program": "our DFT code", "energy_above_hull_meV_per_atom": 0, "magnetic_order": "none"}, "notes_on_the_results": {"notes": ["Within 1.5 eV of the Fermi level the density of states, per eV and atom and averaged over about 0.1 eV, is highest (2.05) at +1.15 eV. It stays above half of that from +0.63 to +1.38 eV. Within 1.5 eV of the Fermi level it is lowest (0.12) at +0.05 eV.", "The remaining notes are on the crystal's structure and ground state.", "The ground state's bands, in r²SCAN, touch or overlap only slightly, and that functional can close a real gap."]}, "run_times": {"this_property": ["Our DFT code, r²SCAN single point with density of states (24 atoms, 150 k-points, 704-point k-mesh for the density of states): 95 s on 16 vCPUs (AMD EPYC)."]}}